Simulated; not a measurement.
{"formula": "FrH5I2O6F4", "space_group": "P2_1/c", "property": "orbital make-up of the electronic states", "method": {"name": "r²SCAN, with Löwdin's projections of the states", "program": "our DFT code", "known_error": "In our tests on 61 crystals, our DFT code and VASP agreed within 0.05 eV on a centre and 1 point on a share nine times in ten, but another choice of orbitals often changes a share by 10 to 60% of itself, and typically moves a centre by 0.1 eV, or by 0.3 for an early metal's d and 0.7 for a metal's p."}, "notes": ["Our DFT code projects the states on free atoms' orbitals, made orthogonal by Löwdin's method, and our own script averages over energy, so counts and shares are approximate.", "A shell's centre is the mean energy of the middle 80% of its filled states, over all its element's atoms, and its marks are the means around their 10% and 90% points. Its count includes its share of the bonds, so a formally empty shell has one too.", "What a shell has below the lowest energy that is counted, as in the 2s bands of N, O and F, is left out, so its count can be short.", "Energies are from the valence-band top, and states are counted down to −12 eV. A shell may have gaps between its marks, so its centre is a mean and needn't be a level. Weight in a distant band can pull a mark far out, and the centre too.", "The shares of the highest filled and the lowest empty state are means over any states that are degenerate with them. Those within 0.3 eV can differ, since a flatter band nearby can outweigh that state.", "The rest of the states lies in shells that aren't named, such as most elements' outer s, or in no orbital, as between the atoms. Most metals' empty p shells aren't projected on, so their neighbours' counts and shares take in part of that weight.", "These states are calculated without spin–orbit coupling, which would split I 5p.", "The remaining notes are on the crystal's structure and ground state.", "Nearly all the compounds of Fr from which the hull is built are copies of like elements' compounds, so a missing competing phase is likelier than usual.", "The gap in r²SCAN is typically 20 to 30% too narrow, by our tests.", "With spin–orbit coupling a gap in r²SCAN is usually too narrow, so it needn't be nearer the real one than the gap without."], "values": {"filled_shells": {"H 1s": {"electrons_per_atom": 0.4, "centre_eV": -7.27, "lower_mark_eV": -7.7, "upper_mark_eV": -4.3}, "I 5p": {"electrons_per_atom": 2.1, "centre_eV": -4.88, "lower_mark_eV": -7.4, "upper_mark_eV": -1.4}, "O 2p": {"electrons_per_atom": 4.9, "centre_eV": -2.65, "lower_mark_eV": -7.2, "upper_mark_eV": -0.6}, "F 2p": {"electrons_per_atom": 5.6, "centre_eV": -3.02, "lower_mark_eV": -5.7, "upper_mark_eV": -1.5}}, "shares_within_0.3_eV_of_the_valence_band_top_percent": {"O 2p": 61, "F 2p": 15, "I 5p": 10, "the rest": 13}, "shares_within_0.3_eV_of_the_conduction_band_bottom_percent": {"I 5p": 58, "O 2p": 22, "F 2p": 5, "the rest": 15}, "shares_of_the_highest_filled_state_percent": {"O 2p": 56, "F 2p": 16, "I 5p": 12, "the rest": 15}, "shares_of_the_lowest_empty_state_percent": {"I 5p": 59, "O 2p": 20, "F 2p": 6, "the rest": 14}}, "structure": {"cell": {"a": 4.51, "b": 8.022, "c": 14.061, "beta": 91.06}, "sites": [["Fr", "2a", 0, 0, 0], ["H", "2c", 0, 0, 0.5], ["H", "4e", 0.1697, 0.0725, 0.3931], ["H", "4e", 0.1868, 0.5754, 0.1048], ["I", "4e", 0.4854, 0.1841, 0.7069], ["O", "4e", 0.0041, 0.5957, 0.0663], ["O", "4e", 0.0951, 0.2117, 0.7056], ["O", "4e", 0.4856, 0.0292, 0.335], ["F", "4e", 0.4852, 0.0919, 0.8395], ["F", "4e", 0.4929, 0.7471, 0.4298]], "relaxed_in": "r²SCAN", "starting_structure": "a guess, made by putting other elements into another crystal's structure, with its cell estimated from like compounds, by learned potentials and a fit to DFT's volumes"}, "ground_state": {"method": "r²SCAN", "program": "our DFT code", "energy_above_hull_meV_per_atom": 0, "magnetic_order": "none"}, "run_times": {"this_property": ["Our DFT code, r²SCAN single point with density of states (36 atoms, 54 k-points, 336-point k-mesh for the density of states): 1.7 min on 16 vCPUs (Intel Xeon)."]}}